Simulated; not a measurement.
{"series": "Responses to fields and strains: ZnS with n Ca on cation sites, in a cell of 48 formula units, stress-free", "what_changes": "the number n", "about": "These values are gathered from the members' own records, and the series may have further members that aren't given here. A pair of members is compared in the methods that have both. The methods disagree on it if two put it in opposite orders, each by more than any stated margin, and it's otherwise too close to tell if one is within that margin. Signs are counted likewise. A percentage is null where the mean size is within the margin. Agreement between methods doesn't show that they're right.", "quantities": [{"quantity": "the wurtzite phase's static permittivity along c", "methods_and_checks": ["DFT, for one domain at 0 K, from structures that the learned potential PET-MAD proposed. Each functional has its own relaxations. This quantity wasn't checked against measurements in BeO or ZnS."], "members": [{"member": "n = 0 (Zn48S48)", "r²SCAN+rVV10": 8.63, "r²SCAN": 8.76, "PBEsol": 9.2, "LDA": 8.99, "HSE06": 8.61}, {"member": "n = 2 (Zn46Ca2S48)", "r²SCAN+rVV10": 8.73, "r²SCAN": 8.83, "PBEsol": 9.28, "LDA": 9.08, "HSE06": 8.67}, {"member": "n = 4 (Zn44Ca4S48)", "r²SCAN+rVV10": 9.1, "r²SCAN": 9.17, "PBEsol": 9.66, "LDA": 9.52, "HSE06": 8.92}, {"member": "n = 8 (Zn40Ca8S48)", "r²SCAN+rVV10": 9.58, "r²SCAN": 9.48, "PBEsol": 10.04, "LDA": 10.14, "HSE06": 9.15}, {"member": "n = 12 (Zn36Ca12S48)", "r²SCAN+rVV10": 10.31, "r²SCAN": 10.09, "PBEsol": 11.01, "LDA": 11.01, "HSE06": 9.6}, {"member": "n = 16 (Zn32Ca16S48)", "r²SCAN+rVV10": 10.64, "r²SCAN": 10.58, "PBEsol": 11.35, "LDA": 11.48, "HSE06": 10.3}, {"member": "n = 20 (Zn28Ca20S48)", "r²SCAN+rVV10": 11.51, "r²SCAN": 11.5, "PBEsol": 12.07, "LDA": 12.08, "HSE06": 11.21}, {"member": "n = 24 (Zn24Ca24S48)", "note": "No value in r²SCAN+rVV10. It stayed polar, but distorted past our own limit of 0.40 Å rms."}], "agreement": {"margin": 0.05, "all methods": {"on_each_member's_sign": {"agree": 7, "disagree": 0}, "on_each_pair's_order": {"agree": 21, "disagree": 0}}, "r²SCAN against r²SCAN+rVV10": {"on_each_member's_sign": {"agree": 7, "disagree": 0}, "on_each_pair's_order": {"agree": 21, "disagree": 0}, "mean_difference": -0.0129, "mean_absolute_difference_as_percent_of_the_mean_size": 1.0, "mean_absolute_difference_in_changes_between_members_as_percent_of_their_mean_size": 11.6}, "PBEsol against r²SCAN+rVV10": {"on_each_member's_sign": {"agree": 7, "disagree": 0}, "on_each_pair's_order": {"agree": 21, "disagree": 0}, "mean_difference": 0.587, "mean_absolute_difference_as_percent_of_the_mean_size": 6.0, "mean_absolute_difference_in_changes_between_members_as_percent_of_their_mean_size": 7.8}, "LDA against r²SCAN+rVV10": {"on_each_member's_sign": {"agree": 7, "disagree": 0}, "on_each_pair's_order": {"agree": 21, "disagree": 0}, "mean_difference": 0.543, "mean_absolute_difference_as_percent_of_the_mean_size": 5.5, "mean_absolute_difference_in_changes_between_members_as_percent_of_their_mean_size": 16.8}, "HSE06 against r²SCAN+rVV10": {"on_each_member's_sign": {"agree": 7, "disagree": 0}, "on_each_pair's_order": {"agree": 21, "disagree": 0}, "mean_difference": -0.291, "mean_absolute_difference_as_percent_of_the_mean_size": 3.0, "mean_absolute_difference_in_changes_between_members_as_percent_of_their_mean_size": 21.7}}}, {"quantity": "the wurtzite phase's e33, in C/m²", "methods_and_checks": ["DFT, for one domain at 0 K, from structures that the learned potential PET-MAD proposed. Each functional has its own relaxations. This quantity wasn't checked against measurements in BeO or ZnS."], "members": [{"member": "n = 0 (Zn48S48)", "r²SCAN+rVV10": 0.21, "r²SCAN": 0.16, "PBEsol": 0.17, "LDA": 0.19, "HSE06": 0.16}, {"member": "n = 2 (Zn46Ca2S48)", "r²SCAN+rVV10": 0.34, "r²SCAN": 0.27, "PBEsol": 0.28, "LDA": 0.32, "HSE06": 0.25}, {"member": "n = 4 (Zn44Ca4S48)", "r²SCAN+rVV10": 0.6, "r²SCAN": 0.52, "PBEsol": 0.54, "LDA": 0.62, "HSE06": 0.44}, {"member": "n = 8 (Zn40Ca8S48)", "r²SCAN+rVV10": 0.85, "r²SCAN": 0.72, "PBEsol": 0.74, "LDA": 0.9, "HSE06": 0.61}, {"member": "n = 12 (Zn36Ca12S48)", "r²SCAN+rVV10": 0.72, "r²SCAN": 0.84, "PBEsol": 0.7, "LDA": 0.67, "HSE06": 0.87}, {"member": "n = 16 (Zn32Ca16S48)", "r²SCAN+rVV10": 0.98, "r²SCAN": 1.06, "PBEsol": 0.99, "LDA": 0.99, "HSE06": 1.09}, {"member": "n = 20 (Zn28Ca20S48)", "r²SCAN+rVV10": 1.22, "r²SCAN": 1.2, "PBEsol": 1.17, "LDA": 1.25, "HSE06": 1.24}, {"member": "n = 24 (Zn24Ca24S48)", "note": "No value in r²SCAN+rVV10. It stayed polar, but distorted past our own limit of 0.40 Å rms."}], "agreement": {"margin": 0.015, "all methods": {"on_each_member's_sign": {"agree": 7, "disagree": 0}, "on_each_pair's_order": {"agree": 20, "disagree": 1}}, "r²SCAN against r²SCAN+rVV10": {"on_each_member's_sign": {"agree": 7, "disagree": 0}, "on_each_pair's_order": {"agree": 20, "disagree": 1}, "mean_difference": -0.0214, "mean_absolute_difference_as_percent_of_the_mean_size": 11.2, "mean_absolute_difference_in_changes_between_members_as_percent_of_their_mean_size": 24.6}, "PBEsol against r²SCAN+rVV10": {"on_each_member's_sign": {"agree": 7, "disagree": 0}, "on_each_pair's_order": {"agree": 21, "disagree": 0}, "mean_difference": -0.0471, "mean_absolute_difference_as_percent_of_the_mean_size": 7.1, "mean_absolute_difference_in_changes_between_members_as_percent_of_their_mean_size": 10.1}, "LDA against r²SCAN+rVV10": {"on_each_member's_sign": {"agree": 7, "disagree": 0}, "on_each_pair's_order": {"agree": 21, "disagree": 0}, "mean_difference": 0.00286, "mean_absolute_difference_as_percent_of_the_mean_size": 4.1, "mean_absolute_difference_in_changes_between_members_as_percent_of_their_mean_size": 9.6}, "HSE06 against r²SCAN+rVV10": {"on_each_member's_sign": {"agree": 7, "disagree": 0}, "on_each_pair's_order": {"agree": 20, "disagree": 1}, "mean_difference": -0.0371, "mean_absolute_difference_as_percent_of_the_mean_size": 16.7, "mean_absolute_difference_in_changes_between_members_as_percent_of_their_mean_size": 39.9}}}, {"quantity": "the wurtzite phase's d33 with its plane clamped, in pm/V", "methods_and_checks": ["DFT, for one domain at 0 K, from structures that the learned potential PET-MAD proposed. Each functional has its own relaxations. This quantity wasn't checked against measurements in BeO or ZnS."], "members": [{"member": "n = 0 (Zn48S48)", "r²SCAN+rVV10": 1.35, "r²SCAN": 1.06, "PBEsol": 1.13, "LDA": 1.17, "HSE06": 1.08}, {"member": "n = 2 (Zn46Ca2S48)", "r²SCAN+rVV10": 2.48, "r²SCAN": 2.05, "PBEsol": 2.13, "LDA": 2.24, "HSE06": 1.92}, {"member": "n = 4 (Zn44Ca4S48)", "r²SCAN+rVV10": 5.36, "r²SCAN": 4.58, "PBEsol": 4.93, "LDA": 5.29, "HSE06": 4.0}, {"member": "n = 8 (Zn40Ca8S48)", "note": "Its own record lists a doubt. The wurtzite phase's softest strain has a modulus of 17 GPa in r²SCAN+rVV10, 20 GPa in r²SCAN, 18 GPa in PBEsol, 16 GPa in LDA and 22 GPa in HSE06, so the constants d that involve it are uncertain.", "r²SCAN+rVV10": 10.34, "r²SCAN": 8.03, "PBEsol": 8.76, "LDA": 11.19, "HSE06": 6.68}, {"member": "n = 12 (Zn36Ca12S48)", "note": "Its own record lists a doubt. The wurtzite phase's softest strain has a modulus of 15 GPa in r²SCAN+rVV10, 15 GPa in r²SCAN, 15 GPa in PBEsol, 16 GPa in LDA and 18 GPa in HSE06, so the constants d that involve it are uncertain.", "r²SCAN+rVV10": 8.73, "r²SCAN": 11.3, "PBEsol": 9.1, "LDA": 7.9, "HSE06": 12.05}, {"member": "n = 16 (Zn32Ca16S48)", "note": "Its own record lists a doubt. The wurtzite phase's softest strain has a modulus of 6 GPa in r²SCAN+rVV10, 13 GPa in r²SCAN, 2 GPa in PBEsol, 15 GPa in LDA and 15 GPa in HSE06, so the constants d that involve it are uncertain.", "r²SCAN+rVV10": 18.14, "r²SCAN": 16.36, "PBEsol": 20.45, "LDA": 13.47, "HSE06": 18.1}, {"member": "n = 20 (Zn28Ca20S48)", "note": "Its own record lists a doubt. The wurtzite phase's softest strain has a modulus of 6 GPa in r²SCAN+rVV10, 10 GPa in r²SCAN, 7 GPa in PBEsol, 4 GPa in LDA and 11 GPa in HSE06, so the constants d that involve it are uncertain.", "r²SCAN+rVV10": 19.71, "r²SCAN": 19.75, "PBEsol": 19.7, "LDA": 22.42, "HSE06": 22.67}, {"member": "n = 24 (Zn24Ca24S48)", "note": "No value in r²SCAN+rVV10. It stayed polar, but distorted past our own limit of 0.40 Å rms."}], "agreement": {"margin": 0.05, "all methods": {"on_each_member's_sign": {"agree": 7, "disagree": 0}, "on_each_pair's_order": {"agree": 19, "disagree": 2}}, "r²SCAN against r²SCAN+rVV10": {"on_each_member's_sign": {"agree": 7, "disagree": 0}, "on_each_pair's_order": {"agree": 20, "disagree": 1}, "mean_difference": -0.426, "mean_absolute_difference_as_percent_of_the_mean_size": 12.4, "mean_absolute_difference_in_changes_between_members_as_percent_of_their_mean_size": 20.5}, "PBEsol against r²SCAN+rVV10": {"on_each_member's_sign": {"agree": 7, "disagree": 0}, "on_each_pair's_order": {"agree": 19, "disagree": 2}, "mean_difference": 0.0129, "mean_absolute_difference_as_percent_of_the_mean_size": 8.0, "mean_absolute_difference_in_changes_between_members_as_percent_of_their_mean_size": 14.9}, "LDA against r²SCAN+rVV10": {"on_each_member's_sign": {"agree": 7, "disagree": 0}, "on_each_pair's_order": {"agree": 21, "disagree": 0}, "mean_difference": -0.347, "mean_absolute_difference_as_percent_of_the_mean_size": 14.4, "mean_absolute_difference_in_changes_between_members_as_percent_of_their_mean_size": 28.1}, "HSE06 against r²SCAN+rVV10": {"on_each_member's_sign": {"agree": 7, "disagree": 0}, "on_each_pair's_order": {"agree": 20, "disagree": 1}, "mean_difference": 0.0557, "mean_absolute_difference_as_percent_of_the_mean_size": 18.4, "mean_absolute_difference_in_changes_between_members_as_percent_of_their_mean_size": 32.9}}}, {"quantity": "the wurtzite phase's thickness coupling kt², in %", "methods_and_checks": ["DFT, for one domain at 0 K, from structures that the learned potential PET-MAD proposed. Each functional has its own relaxations. This quantity wasn't checked against measurements in BeO or ZnS."], "members": [{"member": "n = 0 (Zn48S48)", "r²SCAN+rVV10": 0.4, "r²SCAN": 0.2, "PBEsol": 0.2, "LDA": 0.3, "HSE06": 0.2}, {"member": "n = 2 (Zn46Ca2S48)", "r²SCAN+rVV10": 1.1, "r²SCAN": 0.7, "PBEsol": 0.7, "LDA": 0.9, "HSE06": 0.6}, {"member": "n = 4 (Zn44Ca4S48)", "r²SCAN+rVV10": 3.9, "r²SCAN": 2.8, "PBEsol": 3.0, "LDA": 3.7, "HSE06": 2.2}, {"member": "n = 8 (Zn40Ca8S48)", "r²SCAN+rVV10": 9.4, "r²SCAN": 6.4, "PBEsol": 6.8, "LDA": 10.1, "HSE06": 4.8}, {"member": "n = 12 (Zn36Ca12S48)", "r²SCAN+rVV10": 6.5, "r²SCAN": 9.6, "PBEsol": 6.1, "LDA": 5.1, "HSE06": 11.0}, {"member": "n = 16 (Zn32Ca16S48)", "r²SCAN+rVV10": 15.9, "r²SCAN": 15.6, "PBEsol": 16.8, "LDA": 11.6, "HSE06": 17.8}, {"member": "n = 20 (Zn28Ca20S48)", "r²SCAN+rVV10": 19.0, "r²SCAN": 18.8, "PBEsol": 17.8, "LDA": 20.8, "HSE06": 22.1}, {"member": "n = 24 (Zn24Ca24S48)", "note": "No value in r²SCAN+rVV10. It stayed polar, but distorted past our own limit of 0.40 Å rms."}], "agreement": {"margin": 0.15, "all methods": {"on_each_member's_sign": {"agree": 7, "disagree": 0}, "on_each_pair's_order": {"agree": 20, "disagree": 1}}, "r²SCAN against r²SCAN+rVV10": {"on_each_member's_sign": {"agree": 7, "disagree": 0}, "on_each_pair's_order": {"agree": 20, "disagree": 1}, "mean_difference": -0.3, "mean_absolute_difference_as_percent_of_the_mean_size": 14.8, "mean_absolute_difference_in_changes_between_members_as_percent_of_their_mean_size": 22.3}, "PBEsol against r²SCAN+rVV10": {"on_each_member's_sign": {"agree": 7, "disagree": 0}, "on_each_pair's_order": {"agree": 21, "disagree": 0}, "mean_difference": -0.686, "mean_absolute_difference_as_percent_of_the_mean_size": 11.7, "mean_absolute_difference_in_changes_between_members_as_percent_of_their_mean_size": 14.3}, "LDA against r²SCAN+rVV10": {"on_each_member's_sign": {"agree": 7, "disagree": 0}, "on_each_pair's_order": {"agree": 21, "disagree": 0}, "mean_difference": -0.529, "mean_absolute_difference_as_percent_of_the_mean_size": 15.5, "mean_absolute_difference_in_changes_between_members_as_percent_of_their_mean_size": 24.9}, "HSE06 against r²SCAN+rVV10": {"on_each_member's_sign": {"agree": 7, "disagree": 0}, "on_each_pair's_order": {"agree": 20, "disagree": 1}, "mean_difference": 0.357, "mean_absolute_difference_as_percent_of_the_mean_size": 29.4, "mean_absolute_difference_in_changes_between_members_as_percent_of_their_mean_size": 43.2}}}, {"quantity": "the wurtzite phase's C33, in GPa", "methods_and_checks": ["DFT, for one domain at 0 K, from structures that the learned potential PET-MAD proposed. Each functional has its own relaxations. This quantity wasn't checked against measurements in BeO or ZnS."], "members": [{"member": "n = 0 (Zn48S48)", "r²SCAN+rVV10": 155.0, "r²SCAN": 152.0, "PBEsol": 150.0, "LDA": 164.0, "HSE06": 143.0}, {"member": "n = 2 (Zn46Ca2S48)", "r²SCAN+rVV10": 136.0, "r²SCAN": 134.0, "PBEsol": 132.0, "LDA": 143.0, "HSE06": 129.0}, {"member": "n = 4 (Zn44Ca4S48)", "r²SCAN+rVV10": 112.0, "r²SCAN": 113.0, "PBEsol": 110.0, "LDA": 117.0, "HSE06": 111.0}, {"member": "n = 8 (Zn40Ca8S48)", "r²SCAN+rVV10": 83.0, "r²SCAN": 89.0, "PBEsol": 85.0, "LDA": 80.0, "HSE06": 92.0}, {"member": "n = 12 (Zn36Ca12S48)", "r²SCAN+rVV10": 83.0, "r²SCAN": 74.0, "PBEsol": 77.0, "LDA": 85.0, "HSE06": 73.0}, {"member": "n = 16 (Zn32Ca16S48)", "r²SCAN+rVV10": 54.0, "r²SCAN": 65.0, "PBEsol": 49.0, "LDA": 73.0, "HSE06": 60.0}, {"member": "n = 20 (Zn28Ca20S48)", "r²SCAN+rVV10": 62.0, "r²SCAN": 61.0, "PBEsol": 60.0, "LDA": 56.0, "HSE06": 55.0}, {"member": "n = 24 (Zn24Ca24S48)", "note": "No value in r²SCAN+rVV10. It stayed polar, but distorted past our own limit of 0.40 Å rms."}], "agreement": {"margin": 1.5, "all methods": {"on_each_member's_sign": {"agree": 7, "disagree": 0}, "on_each_pair's_order": {"agree": 19, "disagree": 2}}, "r²SCAN against r²SCAN+rVV10": {"on_each_member's_sign": {"agree": 7, "disagree": 0}, "on_each_pair's_order": {"agree": 19, "disagree": 1, "too_close_to_tell": 1}, "mean_difference": 0.429, "mean_absolute_difference_as_percent_of_the_mean_size": 4.8, "mean_absolute_difference_in_changes_between_members_as_percent_of_their_mean_size": 16.9}, "PBEsol against r²SCAN+rVV10": {"on_each_member's_sign": {"agree": 7, "disagree": 0}, "on_each_pair's_order": {"agree": 20, "disagree": 0, "too_close_to_tell": 1}, "mean_difference": -3.14, "mean_absolute_difference_as_percent_of_the_mean_size": 3.8, "mean_absolute_difference_in_changes_between_members_as_percent_of_their_mean_size": 6.9}, "LDA against r²SCAN+rVV10": {"on_each_member's_sign": {"agree": 7, "disagree": 0}, "on_each_pair's_order": {"agree": 19, "disagree": 1, "too_close_to_tell": 1}, "mean_difference": 4.71, "mean_absolute_difference_as_percent_of_the_mean_size": 7.4, "mean_absolute_difference_in_changes_between_members_as_percent_of_their_mean_size": 21.7}, "HSE06 against r²SCAN+rVV10": {"on_each_member's_sign": {"agree": 7, "disagree": 0}, "on_each_pair's_order": {"agree": 19, "disagree": 1, "too_close_to_tell": 1}, "mean_difference": -3.14, "mean_absolute_difference_as_percent_of_the_mean_size": 7.6, "mean_absolute_difference_in_changes_between_members_as_percent_of_their_mean_size": 21.0}}}]}